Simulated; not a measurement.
{"formula": "Ac3AuSiS7", "space_group": "P6_3", "property": "Bader charges", "method": {"name": "r²SCAN+rVV10, with Bader's analysis of the density", "program": "our DFT code", "known_error": "In our tests on over 100 crystals, our DFT code's and VASP's mean charges of an element differed by 0.01 e in the median, and by about 0.3 e at most, in perchlorates, where our DFT code's match a calculation with all the electrons."}, "notes": ["Sites are numbered by element in the order of the structure's list, and are given only where an element's atoms differ by 0.05 e or more.", "A Bader charge is not an oxidation state: in a salt it's usually smaller, and in an alloy it also counts how the atoms share the space.", "Our own script averages the atoms' charges, and gives any maximum of the density on a bond between two like atoms of a non-metal or metalloid to those atoms.", "The values leave out spin–orbit coupling.", "The remaining notes are on the crystal's structure and ground state.", "The gap in r²SCAN+rVV10 is typically 20 to 30% too narrow, by our tests.", "With spin–orbit coupling a gap in r²SCAN+rVV10 is usually too narrow, so it needn't be nearer the real one than the gap without."], "values": {"mean_charges_e": {"Au": -0.01, "Ac": 2.09, "Si": 2.7, "S": -1.28}, "charges_of_unlike_sites_e": {"S1": -1.42, "S2": -1.12, "S3": -1.39}, "mean_basin_volumes_Å3": {"Au": 20.4, "Ac": 23.9, "Si": 5.5, "S": 28.1}}, "structure": {"cell": {"a": 10.696, "c": 5.95}, "sites": [["Au", "2a", 0, 0, 0], ["Ac", "6c", 0.1198, 0.3588, 0.0175], ["Si", "2b", "1/3", "2/3", 0.6013], ["S", "2b", "1/3", "2/3", 0.2465], ["S", "6c", 0.0845, 0.2596, 0.5094], ["S", "6c", 0.1226, 0.594, 0.7361]], "relaxed_in": "r²SCAN+rVV10", "starting_structure": "a guess, made by putting other elements into another crystal's structure, and relaxing or resizing it with learned potentials"}, "ground_state": {"method": "r²SCAN+rVV10", "program": "our DFT code", "energy_above_hull_meV_per_atom": 0, "magnetic_order": "none"}, "run_times": {"this_property": ["Our DFT code, r²SCAN+rVV10 single point with Bader charges (24 atoms, 112 k-points): 56 s on 16 vCPUs (Intel Xeon)."]}}